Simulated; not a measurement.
{"property": "local vibrational modes of a defect", "host": "α-quartz SiO₂", "formula": "SiO2", "defect": "C on a site of O paired with an interstitial Li", "symbol": "C_O–Li_i", "charge": "-1", "space_group_of_the_host": "P3_221", "series": ["Local modes of C on a site of O paired with another defect, in α-quartz SiO₂", "Local modes of C_O–Li_i in α-quartz SiO₂, by charge", "Local modes of C_O–Li_i(-1) across hosts"], "method": "Every value is calculated by DFT, and not measured, in the plane-wave PAW program VASP 6.6.1, and is in the meta-GGA r²SCAN unless it's under another method's name. The cell has 72 sites, on the lattice of r²SCAN in our DFT code, with one mean-value k-point, a cutoff of 500 eV and the PAW files C_GW_new, Li_sv_GW, O_GW_new and Si. Its charge has a uniform background, and its forces no correction for that. Each run began with a rough one in PBEsol, from neutral atoms, whose mismatch in charge can set off a BRMIX warning there. The form and spin that it starts from were the lowest at this charge in HSE06, in a search of many sites, shapes and spins in our DFT code, on an earlier build, in which this charge is stable for some Fermi levels. That leaves out states whose carrier spreads into the host's bands. Such a search misses a lower form in about 4% of cases. r²SCAN relaxed that start, and moved the light atom (C#1) by ±0.02 Å along three axes. The other force constants began as the perfect supercell's in r²SCAN, with guessed springs for new bonds. Those that a local mode needs were then calculated, by further moves along it, until at least 95% of it lay along calculated moves. That analysis is by our own code. To compare methods, the screened hybrid HSE06 and the GGAs PBEsol and RPBE were each set to relax the defect in that cell, and to move it there along the highest of those modes, up to three (only the highest of a degenerate set), allowing for a small change in their shape. All keep that one lattice. Each method's own would change its values. There is no dispersion term, spin–orbit coupling, temperature or zero-point expansion of the lattice.", "lab_check": "For modes of heavier atoms, r²SCAN passed a check against 45 measured lines in semiconductors, with none in an oxide. It found no mode for one. Its harmonic values of the rest were 2.0% off on average and 9% at worst, and its changes between defects in one host were 8% off, with the right sign in 269 of the 270 that were over 3%. HSE06 was about 2% off, and PBEsol and RPBE 3 to 4% too low. Over both H and heavier atoms, 45 isotope shifts were 4.6% off. Most of the measured lines were read in abstracts, reviews and tables, and no mode in a gap of the host's bands was among them.", "known_error": "In 95 defects in oxides, nitrides and other crystals with wide gaps, a cell of about twice this size changed local modes by 0.5% on average and 2.6% at most, but for one that relaxed otherwise. A 2×2×2 k-mesh changed those of about 120 defects by 0.2% on average and 3% at most. Harder PAW files at 950 eV changed 115 defects' modes by 0.5% on average and 7% at most. Moving every atom changed three defects' by at most 0.2%. A mode near a band's edge can count as local in one cell and not in another, and one can be missed if it's weakly localised, above all in a gap, or if it lies mostly on a displaced neighbour. Under 1,000 cm⁻¹ HSE06's values, which come from its forces, are now and then rough. ", "definitions": "A local mode here lies outside the perfect crystal's phonon bands (over 1% above their top, or in a gap and 2.5% clear of them), and has at least 30% of its kinetic energy on the light atoms and their neighbours. The defect's other atoms may have modes of their own, which are given apart, and only where they were calculated and lie over 2% above the bands. The point group is that of the atoms within about 3 Å of the defect, to 0.05 Å. Modes that it makes degenerate are given as one, at their mean, since the cell's shape and its k-points can split them, and can lower the point group too. Wavenumbers are harmonic unless they're called anharmonic, and are for each element's commonest isotope. Whether a mode shows in infrared absorption or Raman scattering isn't calculated. A light atom's force constants and own wavenumbers are with every other atom held, along its three principal axes, and aren't lines of a spectrum. Its quartiles are those of the wavenumbers among which its kinetic energy along that axis is shared once all atoms move. Inside the host's bands these are rough, since they rest mostly on the perfect crystal's force constants, and are no sharp lines. A small v is a vacancy.", "notes": ["RPBE has no value for a mode that may mix strongly with others in that method, or that it found unstable."], "structure_in_r²SCAN": {"shape": "One Si lies between the sites, with 3 O at 1.63 to 1.69 Å and 1 C at 1.77 Å. One Li lies between the sites, with 4 O at 1.75 to 2.20 Å. One C lies 0.43 Å from a 2-fold site of O, with 3 Si at 1.75 to 1.77 Å. A 4-fold site of Si is empty, 1.42 Å from the Si, 2.14 Å from the Li and 3.19 Å from the C.", "point_group": "C1", "atoms_Å": {"C#1": "0.000 0.000 0.000", "Si#2": "0.784 -0.684 1.414", "Si#3": "-1.672 -0.360 -0.392", "Si#4": "0.908 0.922 -1.212", "Li#5": "3.856 1.501 -2.156"}, "largest_force_left_eV/Å": 0.008}, "electrons_in_r²SCAN": {"net_spin_μB": 0, "least_gap_within_one_spin_at_the_k_point_eV": 4.24, "energies_of_other_net_spins_above_it_unrelaxed_eV": {"2 μB": 4.73}}, "top_of_the_host's_phonon_bands_in_r²SCAN": "1226 cm⁻¹, from the force constants of a perfect cell of 144 sites. Those lack the long-range field of the longest longitudinal optical waves, which may lie higher, or in a gap. Without that field a gap among the optical bands can also close, and a mode in it then isn't listed.", "local_modes": [{"r²SCAN_wavenumber_cm⁻¹": 1025, "degeneracy": 1, "lies": "in the gap between the host's phonon bands, from 861 to 1062 cm⁻¹", "shares_of_its_kinetic_energy": {"C#1": 0.49, "Si#4": 0.07, "Si#3": 0.05, "Si#2": 0.02}, "moves_for_a_longest_of_1": {"C#1": "-0.66 -0.53 0.54", "Si#2": "0.00 0.09 -0.12", "Si#3": "0.18 0.11 0.01", "Si#4": "0.09 0.14 -0.18"}, "changes_of_bonds_with_those_moves": {"C#1–Si#3": -0.81, "C#1–Si#2": -0.47, "C#1–Si#4": 1.22}, "direction_of_C#1's_move": "57° from the c axis", "isotopes_in_r²SCAN": [{"change": "¹³C in place of ¹²C at C#1", "no_value": "It then mixes with other modes, or no longer counts as local."}], "by_method_cm⁻¹": {"r²SCAN": 1025, "HSE06": 1033, "PBEsol": 1010}, "methods'_range_as_%_of_their_mean": 2.2}], "light_atoms_in_r²SCAN": [{"atom": "C#1", "neighbours_Å": {"Si#3": 1.755, "Si#2": 1.755, "Si#4": 1.773}, "principal_axes": [{"axis": "-0.68 0.20 -0.70", "force_constant_eV/Å²": 45.7, "own_wavenumber_cm⁻¹": 1017, "quartiles_cm⁻¹": [1060, 1080, 1120]}, {"axis": "0.68 0.52 -0.51", "force_constant_eV/Å²": 39.5, "own_wavenumber_cm⁻¹": 946, "quartiles_cm⁻¹": [1010, 1030, 1030]}, {"axis": "-0.26 0.83 0.49", "force_constant_eV/Å²": 7.26, "own_wavenumber_cm⁻¹": 406, "quartiles_cm⁻¹": [270, 440, 480]}]}], "bonds_by_method_Å": {"mean from C#1 to Si#3, Si#2 and Si#4": {"r²SCAN": 1.761, "HSE06": 1.76, "PBEsol": 1.766, "RPBE": 1.766}}, "host_crystal": {"primitive_cell_Å": ["4.9192 0.0000 0.0000", "-2.4596 4.2602 0.0000", "0.0000 0.0000 5.4160"], "supercell_matrices": {"72 sites": [[-1, -2, -1], [1, 2, -1], [2, 0, -1]]}}, "run_times": ["r²SCAN relaxation, force constants and local modes, in VASP, in the small cell (73 atoms): 3,640 s on 16 vCPUs (AMD EPYC).", "HSE06 relaxation and displacements, in VASP, in the small cell (73 atoms): 3,106 s on 16 vCPUs (AMD EPYC).", "PBEsol relaxation and displacements, in VASP, in the small cell (73 atoms): 335 s on 16 vCPUs (AMD EPYC).", "RPBE relaxation and displacements, in VASP, in the small cell (73 atoms): 281 s on 16 vCPUs (Intel Xeon).", "r²SCAN single point at another spin, in VASP, in the small cell (73 atoms): 205 s on 16 vCPUs (AMD EPYC)."]}